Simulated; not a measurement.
{"reaction": "MoO2Cl2 + PH3 → MoO2(PH2)Cl + HCl", "what": "Protolysis in the gas: the PH2 of PH3 takes the place of Cl on Mo, and that leaves with its H.", "about": "One reaction of two uncharged molecules in the gas. The first is a precursor for atomic layer or chemical vapour deposition, a fragment of one or the product of its earlier exchanges, and the other a co-reactant, etchant, by-product or radical that it may meet. Such reactions run where doses overlap, and are only analogues of those on a surface. The reaction was listed by rule, so the same pair may react faster in another way, and its molecules may never have been made. Each is taken as a monomer, though some, such as BH3 and many of Al's, dimerise. Formulas show which atoms are joined, and no multiple bonds.", "method": {"program": "PySCF 2.15.1, in Gaussian basis sets with density fitting. Elements beyond Kr have scalar-relativistic core potentials, and lighter ones no relativity.", "search": "The learned potential OrbMol-v2 searched each molecule's shapes, conformers and spins. It sought the path from random guesses with the bonds half made, and by drawing the free molecules together, and followed each saddle down on both sides. Isomers of one complex are taken to interconvert freely.", "structures": "The lowest few forms of each molecule and the lowest path's saddles were relaxed in ωB97X-D3(BJ), in def2-TZVP with def2-SVP on C and H. So were that path's intermediates, and the reactants' complex and the deepest one where the potential binds them by over 34 kJ/mol, in one whole spin. That functional also gave the harmonic vibrations (by finite differences), the dipoles, the Mayer bond orders and the Hirshfeld charges, whose free atoms are spherical, spin-restricted Hartree–Fock ones.", "energies": "Single points on those structures in def2-TZVPD, with no counterpoise correction. ωB97M-V is the main method, and each molecule has the spin that is lowest in it. Open shells are unrestricted, and so is a singlet saddle, pair's complex or molecule with a partly filled d shell, where ωB97X-D3(BJ) finds that lower. Those states were tested for stability only in that functional, from which the others start. The d⁰ molecules of Cr, Ru and Os were tested too, unless a doubt says otherwise, but are taken as open shells only where all four functionals prefer that by 8 kJ/mol or more, since exact exchange favours it. Other singlet molecules are restricted and untested. r²SCAN has no exact exchange, and usually puts barriers too low. Spin–orbit coupling is left out, but for the levels of free O, OH and halogen atoms, which are from separate first-order PBE0 runs in our DFT code.", "CCSD(T)": "On restricted Hartree–Fock orbitals with a frozen core, in def2-TZVPP, plus MP2's change on going to def2-QZVPP. It isn't extrapolated to a complete basis. Transition metals' outer s and p shells, and the d shells of Ga to Br and In to I, are correlated in these valence bases with no counterpoise correction, which overbinds their saddles and complexes (by up to 26 kJ/mol, or 39%, in a few tests in MP2).", "thermal_terms": "Ideal gases at 1 bar, of rigid rotors with unscaled harmonic vibrations, each in one conformer. The entropy of modes under about 100 cm⁻¹ is damped by Grimme's formula. All the methods share these terms.", "rates": "Transition-state theory from the free reactants over each saddle, with Eckart's tunnelling. That is in series with their meeting, as hard spheres 5 Å across, and with the products' parting, by detailed balance with such a meeting (or for a single product, with its falling apart at kT/h). They're forward rates, in the limit of high pressure, with any complex in a steady state. An error of 10 kJ/mol changes one eightfold at 300 °C. The shared entropies' error can be tenfold too, and isn't in the spread."}, "known_errors": ["Against measurements on small molecules, ωB97M-V missed three of our five marks. Its reaction enthalpies are off by 7 kJ/mol on average (8%) in 27 cases with no transition metal, which passed, and by 20 (24%) in 14 with one, which missed. Its 16 rates of abstraction are off threefold on average, which passed. Its 12 other rates are off twentyfold, and their changes between like cases by 106%, which missed. The worst are its only two of transition metals: Ti(NMe2)4 with NH3 is ten million times too slow, for no known reason, and Fe(CO)4 with H2, which changes spin, 20,000 times too fast. Its 20 activation energies are off by 7 kJ/mol (42%), which missed. In that order CCSD(T), which lacks that Ti case, is off by 6%, 16%, elevenfold, eightfold and 21%. Four more cases have no calculated rate. Nearly all the rates are of silanes and germanes, and none is of Mo, W, Ru, Rh or Ir, nor of an exchange between centres, a silylation, an addition to an oxo or a transfer of O.", "In 47 random cases with a rate, most of them small, a separate search from other random starts gave one over ten times higher in 1 (2%), by 300,000 times, and over ten times lower in 2.", "DFT refines only the potential's lowest saddle for a stage, unless that fails. "], "molecules": {"MoO2Cl2": {"spin": "singlet", "reacting_bonds": ["Mo–Cl 2.24 Å, order 1.00"], "charges_e": ["Mo +0.89"], "dipole_D": 1.02, "symmetry_number": 2}, "PH3": {"spin": "singlet", "reacting_bonds": ["H–P 1.42 Å, order 0.98"], "dipole_D": 0.72, "symmetry_number": 3}, "MoO2(PH2)Cl": {"spin": "singlet", "reacting_bonds": ["Mo–P 2.43 Å, order 1.04"], "charges_e": ["Mo +0.82"], "dipole_D": 2.21, "symmetry_number": 1}, "HCl": {"spin": "singlet", "reacting_bonds": ["H–Cl 1.28 Å, order 0.99"], "dipole_D": 1.26, "symmetry_number": 1}}, "reaction_enthalpy_at_298_K_kJ_mol": {"ωB97M-V": 76.6, "PW6B95-D3(BJ)": 77.3, "PBE0-D3(BJ)": 73.3, "r²SCAN-D4": 82.4, "CCSD(T)": 77.1, "range": "9.1 kJ/mol, 12% of their mean size", "signs": "agree"}, "of_which_zero_point_kJ_mol": -3.9, "reaction_entropy_at_298_K_J_mol_K": 2.9, "ωB97M-V_reaction_free_energy_at_1_bar_kJ_mol": {"100 °C": 75.6, "200 °C": 75.0, "300 °C": 74.3, "400 °C": 73.4}, "paths": [{"whole_spin": "singlet", "tries": 192, "path": "The lowest found. A lower one may exist.", "stages": [{"saddle_between": "the reactants' complex and the products' complex, by descents in DFT", "imaginary_mode_cm-1": "762i", "enthalpy_over_the_free_reactants_at_298_K_kJ_mol": {"ωB97M-V": 122.2, "PW6B95-D3(BJ)": 116.3, "PBE0-D3(BJ)": 101.2, "r²SCAN-D4": 107.6, "CCSD(T)": 118.1, "range": "21.0 kJ/mol, 19% of their mean size", "signs": "agree"}, "of_which_zero_point_kJ_mol": -2.7, "entropy_at_298_K_J_mol_K": -141.1, "parting": ["Mo–Cl 2.64 Å, order 0.50", "H–P 1.77 Å, order 0.38"], "forming": ["Mo–P 2.53 Å, order 0.82", "H–Cl 1.47 Å, order 0.57"], "charge_on_the_first_reactants_atoms_e": -0.13, "structure_Å": "Mo 0.00 0.00 0.00; Cl 0.93 2.10 0.13; Cl -0.64 0.96 -2.37; O -0.64 -0.21 1.52; O 1.21 -1.12 -0.20; P -1.82 -1.39 -1.09; H -1.71 -2.71 -0.62; H -1.38 -0.31 -2.42; H -2.99 -0.98 -0.43"}]}], "rates": {"°C": [100, 200, 300, 400], "log10_rate_constant_cm3_per_molecule_and_s": {"ωB97M-V": [-30.8, -27.0, -24.5, -22.8], "PW6B95-D3(BJ)": [-29.9, -26.4, -24.0, -22.3], "PBE0-D3(BJ)": [-27.8, -24.7, -22.6, -21.1], "r²SCAN-D4": [-28.7, -25.4, -23.2, -21.6], "CCSD(T)": [-30.2, -26.6, -24.2, -22.5], "range": [3.0, 2.3, 1.9, 1.7]}, "ωB97M-V_log10_chance_per_collision": [-21.4, -17.7, -15.3, -13.5], "ωB97M-V_limited_at_300_°C_by": "a saddle", "ωB97M-V_tunnelling_factor_at_the_highest_saddle": [1.5, 1.3, 1.2, 1.1]}, "run_times": ["search over shapes, conformers and spins, with the learned potential OrbMol-v2, 4 runs (2 to 7 atoms): 10 to 38 s each on 4 vCPUs (AMD EPYC, Intel Xeon).", "ωB97X-D3(BJ) relaxations and vibrations, and single points in four functionals, in PySCF, 2 runs (5 to 7 atoms): 182 to 527 s each on 8 vCPUs (AMD EPYC, Intel Xeon).", "ωB97X-D3(BJ) relaxations and vibrations, and single points in four functionals, in PySCF, 2 runs (2 to 4 atoms): 8 to 21 s each on 4 vCPUs (AMD EPYC).", "search for a reaction's path, with the learned potential OrbMol-v2, 2 runs (9 atoms): 217 to 365 s each on 16 vCPUs (AMD EPYC).", "ωB97X-D3(BJ) saddle search and vibrations, and single points in four functionals, in PySCF (9 atoms): 2,105 s on 8 vCPUs (AMD EPYC).", "CCSD(T) in a triple-zeta basis, and MP2 in that and a quadruple-zeta one, in PySCF (9 atoms): 1,476 s on 16 vCPUs (AMD EPYC).", "CCSD(T) in a triple-zeta basis, and MP2 in that and a quadruple-zeta one, in PySCF, 2 runs (5 to 7 atoms): 304 to 617 s each on 8 vCPUs (AMD EPYC).", "CCSD(T) in a triple-zeta basis, and MP2 in that and a quadruple-zeta one, in PySCF, 2 runs (2 to 4 atoms): 4 to 7 s each on 4 vCPUs (AMD EPYC)."]}